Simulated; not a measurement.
{"series": "Adsorption of CHF3 on metals with adsorbed O", "what_changes": "the metal, with its usual cover of O", "about": "These values are gathered from the members' own records, and the series may have further members that aren't given here. A pair of members is compared in the methods that have both. The methods disagree on it if two put it in opposite orders, each by more than any stated margin, and it's otherwise too close to tell if one is within that margin. Signs are counted likewise. A percentage is null where the mean size is within the margin. Agreement between methods doesn't show that they're right.", "quantities": [{"quantity": "adsorption energy, in eV", "methods_and_checks": ["Plane-wave PAW DFT, with one adsorbate in a periodic slab's cell. A learned potential proposed the poses, r²SCAN+rVV10 relaxed the best, and the other functionals took its lowest structure, which they relaxed again on metals and left as it was elsewhere, so another form may be lower in them. Each value is for the lowest structure found in which the adsorbate stays whole, counted from the clean slab and the free adsorbate, and is negative for binding. A member that reacted in every start, or in effect in its lowest structure, is missing. Reactions weren't searched for and no barrier was calculated, so a member with no remark on a lower product may be only metastable too. Members can also differ in their cell, as each one's coverage shows, and unlike surfaces in their slab's thickness and in how fully they're ended."], "members": [{"member": "Mo(110), with half a layer of O in threefold hollows (2×1)", "note": "0.9 per nm²; no bond to the surface; its class is unchecked against measurements", "r²SCAN+rVV10": -0.37, "rev-vdW-DF2": -0.26, "vdW-DF2": -0.29}, {"member": "Ru(0001), with a quarter layer of O in hcp hollows (2×2)", "note": "1.0 per nm²; F partly bonded to the surface's Ru at 2.50 Å; its class is unchecked against measurements", "r²SCAN+rVV10": -0.43, "rev-vdW-DF2": -0.27, "vdW-DF2": -0.29}, {"member": "W(110), with half a layer of O in threefold hollows (2×1)", "note": "0.9 per nm²; no bond to the surface; its class is unchecked against measurements", "r²SCAN+rVV10": -0.33, "rev-vdW-DF2": -0.24, "vdW-DF2": -0.27}, {"member": "Ir(111), with a quarter layer of O in fcc hollows (2×2)", "note": "1.0 per nm²; no bond to the surface; its class is unchecked against measurements", "r²SCAN+rVV10": -0.35, "rev-vdW-DF2": -0.23, "vdW-DF2": -0.26}], "agreement": {"margin": 0.05, "all methods": {"on_each_member's_sign": {"agree": 4, "disagree": 0}, "on_each_pair's_order": {"agree": 0, "disagree": 0, "too_close_to_tell": 6}}, "rev-vdW-DF2 against r²SCAN+rVV10": {"on_each_member's_sign": {"agree": 4, "disagree": 0}, "on_each_pair's_order": {"agree": 0, "disagree": 0, "too_close_to_tell": 6}, "mean_difference": 0.12, "mean_absolute_difference_as_percent_of_the_mean_size": 32.4, "mean_absolute_difference_in_changes_between_members_as_percent_of_their_mean_size": 68.7}, "vdW-DF2 against r²SCAN+rVV10": {"on_each_member's_sign": {"agree": 4, "disagree": 0}, "on_each_pair's_order": {"agree": 0, "disagree": 0, "too_close_to_tell": 6}, "mean_difference": 0.0925, "mean_absolute_difference_as_percent_of_the_mean_size": 25.0, "mean_absolute_difference_in_changes_between_members_as_percent_of_their_mean_size": 78.1}}}]}